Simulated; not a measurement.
{"material": "Pnma Sb₂S₃(100) on P2₁/m HfSe₃(001)", "family": "junctions of semiconductors and insulators", "design": {"substrate": "HfSe3", "film": "Sb2S3", "fit": 1}, "method": "One abrupt interface between two stoichiometric slabs in vacuum, at 0 K, with the film strained to the substrate. Indices are on the axes of each space group's standard setting. Each crystal was relaxed beforehand in r²SCAN+rVV10 in VASP. The learned potential PET-MAD ranked its faces and endings, and with D3 chose the arrangement, and but for magnetic metals and some other magnets set the film's thinning and inner displacements and each slab's far face, which DFT holds as they are. r²SCAN+rVV10 in our DFT code (PAW, 480 eV, dipole correction) relaxed up to 6 Å on each side of the interface, and the same atoms of each slab alone, for up to three pairs of endings. The values are those of the pair with the highest work of separation less the cost of its two cuts, which is the potential's less what the bare slabs gain in DFT. Band edges are those of the unstrained bulk crystals in HSE06, plus any spin–orbit shift from r²SCAN in VASP, lined up by the atoms' potentials in each slab's middle, and followed to the interface along any field there.", "check_against_measurements": {"summary": "The valence offsets were compared with published measurements on 103 pairs, whatever face was measured, and the conduction offsets on 40, many of them derived from measured gaps. They were 0.91 and 0.93 eV off (root mean square). Half of the valence offsets were within 0.38 eV, but 19 missed by over 1 eV, and the worst by 3.9 eV. Sorted afterwards, those with a face that is said to be made neutral by a partly filled plane, or with a warning of a field, did no better than predicting no change, and those with a gap of over 6 eV were about 1.2 eV off. The work and the dipole are unchecked. About a fifth of the library was added after this comparison: most of its magnets, ordered alloys and semimetals, every crystal of over 24 atoms, and those with Pr, Nd or a noble gas.", "properties": {"valence offset": {"bar": "missed, with a mean error in a change of 0.92 eV, against a bar of 0.35 and 1.76 for predicting no change", "least_change_taken_as_resolved": "0.95 eV"}, "conduction offset": {"bar": "missed, with a mean error in a change of 0.70 eV, against a bar of 0.35 and 1.42 for predicting no change", "least_change_taken_as_resolved": "0.95 eV"}}}, "warnings": ["Nothing tests how far the two crystals would react in time, or whether this interface could be grown. Other faces, endings or oxygen contents can give very different values."], "substrate": {"formula": "HfSe3", "space_group": "P2_1/m", "lattice_lengths_A": [5.377, 3.723, 9.495], "face": "(001)", "cells_in_the_ending": 1, "outer_planes_before_relaxing": "Se₂, Hf at 1.6 Å, Se at 2.6 Å", "on_the_relaxed_bare_face": "each element's outermost atom lies at a depth of 0.0 Å for Se and 1.6 Å for Hf", "hse06_gap_eV": 0.83, "r2scan_rvv10_gap_without_spin_orbit_coupling_eV": 0.45, "spin_orbit_coupling_included": true, "bare_ionisation_energy_eV": 5.65, "bare_electron_affinity_eV": 4.82}, "film": {"formula": "Sb2S3", "space_group": "Pnma", "lattice_lengths_A": [11.443, 3.839, 11.22], "face": "(100)", "cells_in_the_ending": 1, "outer_planes_before_relaxing": "S, SbS at 0.8 Å, SbS at 1.9 Å, SbS at 2.8 Å", "on_the_relaxed_bare_face": "each element's outermost atom lies at a depth of 0.0 Å for S and 0.8 Å for Sb", "note": "The lattice lengths are the unstrained crystal's, and the bare levels the strained film's.", "hse06_gap_eV": 1.78, "r2scan_rvv10_gap_without_spin_orbit_coupling_eV": 1.47, "spin_orbit_coupling_included": true, "bare_ionisation_energy_eV": 5.75, "bare_electron_affinity_eV": 3.97}, "fit": "1 cell of Sb₂S₃(100) on 2 of HfSe₃(001), with [010] along [010], in 40.0 Å² and 88 atoms; the film is strained by −3.0% and −4.2% in the plane and +3.8% along its normal", "values": {"valence_offset_eV": -0.02, "conduction_offset_eV": 0.94, "work_of_separation_J_per_m2": 0.26, "shortest_distance_across_A": 3.6, "interface_dipole_eV": 0.08, "alignment": "between types I and II, as the two valence edges are nearly level"}, "standard_errors": {}, "definitions": {"valence_offset_eV": "The film's valence edge less the substrate's.", "conduction_offset_eV": "The film's conduction edge less the substrate's.", "work_of_separation_J_per_m2": "The energy to part the interface into two relaxed slabs, with the film still strained.", "shortest_distance_across_A": "The shortest distance between an atom of the substrate and one of the film.", "interface_dipole_eV": "How far joining raises the film's levels against the substrate's, from where a common vacuum level puts them."}, "search": ["the learned potential PET-MAD, with D3's dispersion, relaxed 32 placings, and has a work of separation of 0.26 J/m² for this one", "HfSe₃ ends, before relaxing and in one cell of its face, in Se₂, Hf at 1.6 Å, Se at 2.6 Å", "Sb₂S₃ ends, before relaxing and in one cell of its face, in S, SbS at 0.8 Å, SbS at 1.9 Å, SbS at 2.8 Å"], "other_endings": [], "bonding": "shortest distance across 3.60 Å (Sb–Se, the film's atom first); contacts within 1.17 times their covalent radii and 0.7 Å of both atoms' shortest: none", "structure": {"cell_A": [[3.723, 0.0, 0.0], [0.0, 10.753, 0.0], [0.0, 0.0, 64.0]], "symbols": "Se Se Hf Se Se Hf Se Se Se Se Hf Se Se Hf Se Se Se Se Hf Se Se Hf Se Se Se Se Hf Se Se Hf Se Se Se Se Hf Se Se Hf Se Se Se Se Hf Se Se Hf Se Se S Sb S S Sb Sb S S Sb S S Sb S S Sb Sb S S Sb S S Sb S S Sb Sb S S Sb S S Sb S S Sb Sb S S Sb S", "substrate_atoms": 48, "positions_from_the_learned_potential_A": [[0.93, 5.16, 6.66], [0.92, 2.14, 6.68], [2.79, 0.96, 8.28], [2.79, 3.65, 9.27], [0.93, 0.96, 10.25], [0.93, 3.65, 11.24], [2.79, 2.45, 12.84], [2.79, 4.82, 12.87], [0.93, 1.01, 16.08], [0.93, 3.38, 16.11], [2.79, 2.18, 17.71], [2.79, 4.88, 18.69], [0.93, 2.18, 19.68], [0.93, 4.88, 20.66], [2.79, 3.68, 22.25], [2.79, 0.67, 22.29], [0.93, 2.24, 25.5], [0.93, 4.61, 25.53], [2.79, 3.42, 27.13], [2.79, 0.73, 28.1], [0.93, 3.41, 29.1], [0.93, 0.72, 30.07], [2.8, 4.91, 31.7], [2.79, 1.9, 31.66], [0.93, 10.54, 6.66], [0.92, 7.52, 6.68], [2.79, 6.34, 8.28], [2.79, 9.03, 9.27], [0.93, 6.33, 10.25], [0.93, 9.02, 11.24], [2.79, 7.83, 12.84], [2.79, 10.19, 12.87], [0.93, 6.39, 16.08], [0.93, 8.75, 16.11], [2.79, 7.56, 17.71], [2.79, 10.25, 18.69], [0.93, 7.56, 19.68], [0.93, 10.25, 20.66], [2.79, 9.06, 22.25], [2.79, 6.05, 22.29], [0.93, 7.62, 25.5], [0.93, 9.99, 25.53], [2.79, 8.79, 27.13], [2.8, 6.1, 28.12], [0.93, 8.78, 29.1], [0.93, 6.1, 30.08], [2.8, 10.3, 31.68], [2.79, 7.27, 31.71], [2.79, 8.53, 57.34], [0.93, 10.16, 56.56], [0.93, 5.64, 56.53], [2.79, 1.21, 55.27], [2.79, 6.82, 55.33], [0.93, 3.28, 54.42], [0.93, 9.18, 54.3], [2.79, 4.67, 53.35], [2.79, 0.11, 53.05], [0.93, 1.89, 52.33], [2.79, 7.27, 51.32], [0.93, 5.55, 50.63], [0.92, 9.98, 50.37], [2.79, 3.8, 49.39], [2.79, 8.72, 49.2], [0.93, 1.64, 48.54], [0.93, 6.55, 48.36], [2.79, 0.36, 47.38], [2.79, 4.81, 47.12], [0.93, 3.09, 46.43], [2.8, 8.46, 45.37], [0.94, 10.18, 44.7], [0.94, 5.75, 44.44], [2.8, 1.18, 43.45], [2.8, 7.01, 43.25], [0.93, 3.34, 42.61], [0.93, 9.19, 42.42], [2.79, 4.61, 41.45], [2.79, 0.17, 41.18], [0.93, 1.9, 40.5], [2.79, 7.28, 39.49], [0.93, 5.51, 38.76], [0.93, 10.06, 38.47], [2.8, 3.83, 37.53], [2.79, 8.67, 37.39], [0.93, 1.46, 36.55], [0.93, 6.61, 36.54], [2.79, 0.29, 35.33], [2.79, 4.8, 35.25], [0.93, 3.15, 34.51]], "relaxed_positions_A": [[0.93, 5.16, 6.66], [0.92, 2.14, 6.68], [2.79, 0.96, 8.28], [2.79, 3.65, 9.27], [0.93, 0.96, 10.25], [0.93, 3.65, 11.24], [2.79, 2.45, 12.84], [2.79, 4.82, 12.87], [0.93, 1.01, 16.08], [0.93, 3.38, 16.11], [2.79, 2.18, 17.71], [2.79, 4.88, 18.69], [0.93, 2.18, 19.68], [0.93, 4.88, 20.66], [2.79, 3.68, 22.25], [2.79, 0.67, 22.29], [0.93, 2.24, 25.5], [0.93, 4.61, 25.53], [2.79, 3.42, 27.13], [2.79, 0.72, 28.1], [0.93, 3.41, 29.09], [0.93, 0.71, 30.07], [2.79, 4.9, 31.68], [2.79, 1.89, 31.67], [0.93, 10.54, 6.66], [0.92, 7.52, 6.68], [2.79, 6.34, 8.28], [2.79, 9.03, 9.27], [0.93, 6.33, 10.25], [0.93, 9.02, 11.24], [2.79, 7.83, 12.84], [2.79, 10.19, 12.87], [0.93, 6.39, 16.08], [0.93, 8.75, 16.11], [2.79, 7.56, 17.71], [2.79, 10.25, 18.69], [0.93, 7.56, 19.68], [0.93, 10.25, 20.66], [2.79, 9.06, 22.25], [2.79, 6.05, 22.29], [0.93, 7.62, 25.5], [0.93, 9.99, 25.53], [2.79, 8.79, 27.13], [2.79, 6.1, 28.11], [0.93, 8.78, 29.1], [0.93, 6.11, 30.08], [2.79, 10.28, 31.68], [2.79, 7.27, 31.73], [2.79, 8.58, 57.36], [0.93, 10.21, 56.58], [0.93, 5.68, 56.55], [2.79, 1.26, 55.29], [2.79, 6.86, 55.35], [0.93, 3.33, 54.44], [0.93, 9.23, 54.32], [2.79, 4.72, 53.37], [2.79, 0.16, 53.07], [0.93, 1.93, 52.34], [2.79, 7.32, 51.34], [0.93, 5.59, 50.65], [0.92, 10.03, 50.39], [2.79, 3.84, 49.41], [2.79, 8.77, 49.21], [0.93, 1.68, 48.56], [0.93, 6.6, 48.38], [2.79, 0.41, 47.4], [2.79, 4.86, 47.14], [0.93, 3.14, 46.45], [2.8, 8.51, 45.39], [0.94, 10.23, 44.72], [0.94, 5.8, 44.45], [2.8, 1.23, 43.47], [2.8, 7.05, 43.27], [0.93, 3.38, 42.63], [0.93, 9.23, 42.44], [2.79, 4.66, 41.47], [2.79, 0.22, 41.2], [0.93, 1.94, 40.51], [2.79, 7.29, 39.49], [0.93, 5.51, 38.78], [0.93, 10.07, 38.49], [2.79, 3.82, 37.52], [2.79, 8.7, 37.41], [0.93, 1.49, 36.5], [0.93, 6.59, 36.56], [2.79, 0.29, 35.31], [2.79, 4.82, 35.28], [0.93, 3.17, 34.51]], "largest_force_eV_per_A": 0.025}, "run_times": ["structure search with the learned potential PET-MAD and D3 (88 atoms): 177 s on 16 vCPUs (AMD EPYC).", "r²SCAN+rVV10 potentials and edges of a bulk crystal in our DFT code, 2 runs (8 to 20 atoms): 6 s each on 16 vCPUs (AMD EPYC).", "HSE06 band edges of a bulk crystal in our DFT code, 2 runs (8 to 20 atoms): 15 to 18 s each on 16 vCPUs (AMD EPYC).", "r²SCAN+rVV10 relaxation of a slab in our DFT code, 3 runs (40 to 88 atoms): 27 to 166 s each on 16 vCPUs (AMD EPYC, Intel Xeon).", "r²SCAN+rVV10 single point of a slab in our DFT code, 3 runs (40 to 88 atoms): 16 to 97 s each on 16 vCPUs (AMD EPYC, Intel Xeon)."]}